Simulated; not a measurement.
{"series": "Wet etching by HF₂⁻, with no further water molecules: Si–OSiH₃, with F or OSiH₃ on the centre", "what_changes": "the number of OSiH₃ groups on the centre", "about": "These values are gathered from the members' own records, and the series may have further members that aren't given here. A pair of members is compared in the methods that have both. The methods disagree on it if two put it in opposite orders, each by more than any stated margin, and it's otherwise too close to tell if one is within that margin. Signs are counted likewise. A percentage is null where the mean size is within the margin. Agreement between methods doesn't show that they're right.", "quantities": [{"quantity": "the free-energy barrier at 25 °C, in kJ/mol, as the largest rise from the separate reactants, their complex or an intermediate", "methods_and_checks": ["Each cluster is a free molecule, whose name gives the bond that breaks after a dash, or as atoms 1 and 2 of its SMILES, and one step's rate isn't a film's etch rate. The functionals' values are def2-TZVPD single points by PySCF 2.15.1, in SMD water unless another continuum is named, on B3LYP-D4's structures, which a learned potential proposed, and with B3LYP-D4's vibrations. Any CCSD(T) is Psi4 1.11's DLPNO, with MP2's correction to the basis limit and ωB97M-V's solvation. The separate reactants are the cluster alone, and the etchant with its waters, each at 1 mol/L but for water, which is pure. Every method's barrier is along the path whose top is the lowest found by ωB97M-V, though it may start from a minimum beside that path, and every method's highest free energy is on that same path, which needn't be the lowest by the other methods. These calculations missed their check against measurements. ωB97M-V's barriers are 13 kJ/mol (17%) off on average for molecules in water, and order 49 of 53 clearly different pairs rightly, but its differences are about as far off as the measured ones are large. Against films' etch rates it's 27 kJ/mol (30%) off for Si, Ge and their compounds, and 44 (54%) too low for metals' oxides. It orders only 24 of 35 clear pairs of films rightly, and wrongly makes nitride faster than silica in dilute HF, and Ge slower than Si in H₂O₂.", "The continuum alone hydrates a small ion too weakly, so with few waters the separate reactants lie too high, by tens of kJ/mol where there are none, and the levels above them are too low. The barrier can still be much higher, with so little water to carry a proton or hydrate the group that leaves."], "members": [{"member": "SiF₃–OSiH₃", "note": "Associative.", "ωB97M-V": 60.7, "PBE0-D3(BJ)": 62.0, "r²SCAN-D4": 55.0, "LC-ωPBE-D3(BJ)": 60.0, "CCSD(T)": 70.4, "ωB97M-V in C-PCM": 62.4}, {"member": "Si(OSiH₃)F₂–OSiH₃", "note": "Associative.", "ωB97M-V": 67.9, "r²SCAN-D4": 62.1, "LC-ωPBE-D3(BJ)": 66.8, "ωB97M-V in C-PCM": 69.5}]}, {"quantity": "the path's highest free energy above the separate reactants at 25 °C, in kJ/mol", "methods_and_checks": ["Each cluster is a free molecule, whose name gives the bond that breaks after a dash, or as atoms 1 and 2 of its SMILES, and one step's rate isn't a film's etch rate. The functionals' values are def2-TZVPD single points by PySCF 2.15.1, in SMD water unless another continuum is named, on B3LYP-D4's structures, which a learned potential proposed, and with B3LYP-D4's vibrations. Any CCSD(T) is Psi4 1.11's DLPNO, with MP2's correction to the basis limit and ωB97M-V's solvation. The separate reactants are the cluster alone, and the etchant with its waters, each at 1 mol/L but for water, which is pure. Every method's barrier is along the path whose top is the lowest found by ωB97M-V, though it may start from a minimum beside that path, and every method's highest free energy is on that same path, which needn't be the lowest by the other methods. These calculations missed their check against measurements. ωB97M-V's barriers are 13 kJ/mol (17%) off on average for molecules in water, and order 49 of 53 clearly different pairs rightly, but its differences are about as far off as the measured ones are large. Against films' etch rates it's 27 kJ/mol (30%) off for Si, Ge and their compounds, and 44 (54%) too low for metals' oxides. It orders only 24 of 35 clear pairs of films rightly, and wrongly makes nitride faster than silica in dilute HF, and Ge slower than Si in H₂O₂.", "The continuum alone hydrates a small ion too weakly, so with few waters the separate reactants lie too high, by tens of kJ/mol where there are none, and the levels above them are too low. The barrier can still be much higher, with so little water to carry a proton or hydrate the group that leaves."], "members": [{"member": "SiF₃–OSiH₃", "ωB97M-V": 27.2, "PBE0-D3(BJ)": 37.5, "r²SCAN-D4": 21.9, "LC-ωPBE-D3(BJ)": 36.2, "CCSD(T)": 37.2, "ωB97M-V in C-PCM": 31.2}, {"member": "Si(OSiH₃)F₂–OSiH₃", "ωB97M-V": 54.1, "r²SCAN-D4": 48.8, "LC-ωPBE-D3(BJ)": 65.2, "ωB97M-V in C-PCM": 59.5}]}]}